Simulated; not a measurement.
{"series": "Ordered monolayers: R–SH → RS* + H*; bare monoclinic HfO₂(-111); 2.29 molecules per nm²", "what_changes": "the tail", "about": "These values are gathered from the members' own records, and the series may have further members that aren't given here. A pair of members is compared in the methods that have both. The methods disagree on it if two put it in opposite orders, each by more than any stated margin, and it's otherwise too close to tell if one is within that margin. Signs are counted likewise. A percentage is null where the mean size is within the margin. Agreement between methods doesn't show that they're right.", "quantities": [{"quantity": "the energy of the equation, per molecule, in eV", "methods_and_checks": ["Plane-wave PAW DFT in VASP 6.6.1, at 0 K with no vibrations. rev-vdW-DF2 relaxed the structures, and r²SCAN+rVV10, optB88-vdW and BEEF-vdW are single points on those. These calculations missed our marks against measured monolayers, as their changes of work function are off by 69 to 87%, mostly too negative, and their energies are unchecked. A second, harder search of 55 random layers found a packing over 0.1 eV lower for 3 of them, by up to 0.3 eV (16%). It moved their changes of work function, which depend strongly on the packing, by about 0.14 eV (12%) on average, and by up to 1.6 eV."], "members": [{"member": "R = ethyl", "rev-vdW-DF2": -1.61, "r²SCAN+rVV10": -1.88, "optB88-vdW": -1.69, "BEEF-vdW": -1.11}, {"member": "R = butyl", "rev-vdW-DF2": -1.79, "r²SCAN+rVV10": -2.06, "optB88-vdW": -1.94, "BEEF-vdW": -1.24}, {"member": "R = 1H,1H,2H,2H-perfluorohexyl", "rev-vdW-DF2": -2.01, "r²SCAN+rVV10": -2.35, "optB88-vdW": -2.3, "BEEF-vdW": -1.56}, {"member": "R = pentafluorophenyl", "rev-vdW-DF2": -2.07, "r²SCAN+rVV10": -2.43, "optB88-vdW": -2.27, "BEEF-vdW": -1.6}, {"member": "R = phenyl", "rev-vdW-DF2": -2.01, "r²SCAN+rVV10": -2.29, "optB88-vdW": -2.15, "BEEF-vdW": -1.47}, {"member": "R = benzyl", "rev-vdW-DF2": -1.98, "r²SCAN+rVV10": -2.28, "optB88-vdW": -2.16, "BEEF-vdW": -1.38}, {"member": "R = octyl", "rev-vdW-DF2": -2.16, "r²SCAN+rVV10": -2.43, "optB88-vdW": -2.45, "BEEF-vdW": -1.53}, {"member": "R = 1H,1H,2H,2H-perfluorodecyl", "rev-vdW-DF2": -2.17, "r²SCAN+rVV10": -2.58, "optB88-vdW": -2.62, "BEEF-vdW": -1.82}, {"member": "R = 11-aminoundecyl", "rev-vdW-DF2": -2.5, "r²SCAN+rVV10": -2.76, "optB88-vdW": -2.91, "BEEF-vdW": -1.84}, {"member": "R = 11-hydroxyundecyl", "rev-vdW-DF2": -2.45, "r²SCAN+rVV10": -2.73, "optB88-vdW": -2.86, "BEEF-vdW": -1.82}, {"member": "R = undec-10-enyl", "rev-vdW-DF2": -2.38, "r²SCAN+rVV10": -2.66, "optB88-vdW": -2.76, "BEEF-vdW": -1.72}, {"member": "R = undecyl", "rev-vdW-DF2": -2.39, "r²SCAN+rVV10": -2.66, "optB88-vdW": -2.77, "BEEF-vdW": -1.77}, {"member": "R = 12,12,12-trifluorododecyl", "rev-vdW-DF2": -2.53, "r²SCAN+rVV10": -2.82, "optB88-vdW": -2.97, "BEEF-vdW": -1.97}, {"member": "R = biphenyl-4-yl", "rev-vdW-DF2": -2.33, "r²SCAN+rVV10": -2.63, "optB88-vdW": -2.59, "BEEF-vdW": -1.76}, {"member": "R = dodecyl", "rev-vdW-DF2": -2.48, "r²SCAN+rVV10": -2.74, "optB88-vdW": -2.89, "BEEF-vdW": -1.87}, {"member": "R = octadecyl", "rev-vdW-DF2": -3.0, "r²SCAN+rVV10": -3.26, "optB88-vdW": -3.63, "BEEF-vdW": -2.28}], "agreement": {"margin": 0.1, "all methods": {"on_each_member's_sign": {"agree": 16, "disagree": 0}, "on_each_pair's_order": {"agree": 86, "disagree": 0, "too_close_to_tell": 34}}, "r²SCAN+rVV10 against rev-vdW-DF2": {"on_each_member's_sign": {"agree": 16, "disagree": 0}, "on_each_pair's_order": {"agree": 91, "disagree": 0, "too_close_to_tell": 29}, "mean_difference": -0.294, "mean_absolute_difference_as_percent_of_the_mean_size": 13.1, "mean_absolute_difference_in_changes_between_members_as_percent_of_their_mean_size": 11.0}, "optB88-vdW against rev-vdW-DF2": {"on_each_member's_sign": {"agree": 16, "disagree": 0}, "on_each_pair's_order": {"agree": 97, "disagree": 0, "too_close_to_tell": 23}, "mean_difference": -0.319, "mean_absolute_difference_as_percent_of_the_mean_size": 14.2, "mean_absolute_difference_in_changes_between_members_as_percent_of_their_mean_size": 43.8}, "BEEF-vdW against rev-vdW-DF2": {"on_each_member's_sign": {"agree": 16, "disagree": 0}, "on_each_pair's_order": {"agree": 87, "disagree": 0, "too_close_to_tell": 33}, "mean_difference": 0.57, "mean_absolute_difference_as_percent_of_the_mean_size": 25.4, "mean_absolute_difference_in_changes_between_members_as_percent_of_their_mean_size": 27.7}}}, {"quantity": "the change of work function, in eV", "methods_and_checks": ["Plane-wave PAW DFT in VASP 6.6.1, at 0 K with no vibrations. rev-vdW-DF2 relaxed the structures, and r²SCAN+rVV10, optB88-vdW and BEEF-vdW are single points on those. These calculations missed our marks against measured monolayers, as their changes of work function are off by 69 to 87%, mostly too negative, and their energies are unchecked. A second, harder search of 55 random layers found a packing over 0.1 eV lower for 3 of them, by up to 0.3 eV (16%). It moved their changes of work function, which depend strongly on the packing, by about 0.14 eV (12%) on average, and by up to 1.6 eV."], "members": [{"member": "R = ethyl", "rev-vdW-DF2": -0.8, "r²SCAN+rVV10": -0.76, "optB88-vdW": -0.79, "BEEF-vdW": -0.71}, {"member": "R = butyl", "rev-vdW-DF2": -0.79, "r²SCAN+rVV10": -0.76, "optB88-vdW": -0.78, "BEEF-vdW": -0.71}, {"member": "R = 1H,1H,2H,2H-perfluorohexyl", "rev-vdW-DF2": -0.53, "r²SCAN+rVV10": -0.49, "optB88-vdW": -0.52, "BEEF-vdW": -0.46}, {"member": "R = pentafluorophenyl", "rev-vdW-DF2": 0.19, "r²SCAN+rVV10": 0.21, "optB88-vdW": 0.2, "BEEF-vdW": 0.28}, {"member": "R = phenyl", "rev-vdW-DF2": -0.74, "r²SCAN+rVV10": -0.71, "optB88-vdW": -0.73, "BEEF-vdW": -0.66}, {"member": "R = benzyl", "rev-vdW-DF2": -0.59, "r²SCAN+rVV10": -0.55, "optB88-vdW": -0.58, "BEEF-vdW": -0.51}, {"member": "R = octyl", "rev-vdW-DF2": -0.89, "r²SCAN+rVV10": -0.86, "optB88-vdW": -0.88, "BEEF-vdW": -0.81}, {"member": "R = 1H,1H,2H,2H-perfluorodecyl", "rev-vdW-DF2": -0.4, "r²SCAN+rVV10": -0.36, "optB88-vdW": -0.39, "BEEF-vdW": -0.32}, {"member": "R = 11-aminoundecyl", "rev-vdW-DF2": -1.52, "r²SCAN+rVV10": -1.49, "optB88-vdW": -1.51, "BEEF-vdW": -1.42}, {"member": "R = 11-hydroxyundecyl", "rev-vdW-DF2": -1.4, "r²SCAN+rVV10": -1.37, "optB88-vdW": -1.39, "BEEF-vdW": -1.31}, {"member": "R = undec-10-enyl", "rev-vdW-DF2": -0.75, "r²SCAN+rVV10": -0.71, "optB88-vdW": -0.74, "BEEF-vdW": -0.67}, {"member": "R = undecyl", "rev-vdW-DF2": -0.8, "r²SCAN+rVV10": -0.77, "optB88-vdW": -0.8, "BEEF-vdW": -0.73}, {"member": "R = 12,12,12-trifluorododecyl", "rev-vdW-DF2": -0.44, "r²SCAN+rVV10": -0.4, "optB88-vdW": -0.43, "BEEF-vdW": -0.36}, {"member": "R = biphenyl-4-yl", "rev-vdW-DF2": -0.67, "r²SCAN+rVV10": -0.63, "optB88-vdW": -0.66, "BEEF-vdW": -0.59}, {"member": "R = dodecyl", "rev-vdW-DF2": -0.84, "r²SCAN+rVV10": -0.81, "optB88-vdW": -0.83, "BEEF-vdW": -0.77}, {"member": "R = octadecyl", "rev-vdW-DF2": -0.89, "r²SCAN+rVV10": -0.85, "optB88-vdW": -0.88, "BEEF-vdW": -0.81}], "agreement": {"margin": 0.3, "all methods": {"on_each_member's_sign": {"agree": 15, "disagree": 0, "too_close_to_tell": 1}, "on_each_pair's_order": {"agree": 59, "disagree": 0, "too_close_to_tell": 61}}, "r²SCAN+rVV10 against rev-vdW-DF2": {"on_each_member's_sign": {"agree": 15, "disagree": 0, "too_close_to_tell": 1}, "on_each_pair's_order": {"agree": 59, "disagree": 0, "too_close_to_tell": 61}, "mean_difference": 0.0344, "mean_absolute_difference_as_percent_of_the_mean_size": 4.5, "mean_absolute_difference_in_changes_between_members_as_percent_of_their_mean_size": 1.6}, "optB88-vdW against rev-vdW-DF2": {"on_each_member's_sign": {"agree": 15, "disagree": 0, "too_close_to_tell": 1}, "on_each_pair's_order": {"agree": 59, "disagree": 0, "too_close_to_tell": 61}, "mean_difference": 0.00938, "mean_absolute_difference_as_percent_of_the_mean_size": 1.2, "mean_absolute_difference_in_changes_between_members_as_percent_of_their_mean_size": 0.3}, "BEEF-vdW against rev-vdW-DF2": {"on_each_member's_sign": {"agree": 15, "disagree": 0, "too_close_to_tell": 1}, "on_each_pair's_order": {"agree": 59, "disagree": 0, "too_close_to_tell": 61}, "mean_difference": 0.0813, "mean_absolute_difference_as_percent_of_the_mean_size": 10.6, "mean_absolute_difference_in_changes_between_members_as_percent_of_their_mean_size": 2.1}}}]}